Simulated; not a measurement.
{"formula": "SrS3O10", "space_group": "P2_1/c", "property": "orbital make-up of the electronic states", "method": {"name": "r²SCAN, with Löwdin's projections of the states", "program": "our DFT code", "known_error": "In our tests on 61 crystals, our DFT code and VASP agreed within 0.05 eV on a centre and 1 point on a share nine times in ten, but another choice of orbitals often changes a share by 10 to 60% of itself, and typically moves a centre by 0.1 eV, or by 0.3 for an early metal's d and 0.7 for a metal's p."}, "notes": ["Our DFT code projects the states on free atoms' orbitals, made orthogonal by Löwdin's method, and our own script averages over energy, so counts and shares are approximate.", "A shell's centre is the mean energy of the middle 80% of its filled states, over all its element's atoms, and its marks are the means around their 10% and 90% points. Its count includes its share of the bonds, so a formally empty shell has one too.", "Energies are from the valence-band top, and states are counted down to −12 eV. A shell may have gaps between its marks, so its centre is a mean and needn't be a level. Weight in a distant band can pull a mark far out, and the centre too.", "The shares of the highest filled and the lowest empty state are means over any states that are degenerate with them. Those within 0.3 eV can differ, since a flatter band nearby can outweigh that state.", "The empty d shell of Sr is projected on for the shares, and not for the counts.", "The d shell of Sr is wide enough to take in part of the neighbours' states, so its weight in the filled states can be too high.", "The remaining notes are on the crystal's structure and ground state.", "The gap in r²SCAN is typically 20 to 30% too narrow, by our tests."], "caution": "Some of these results are doubtful; see the notes after them.", "values": {"filled_shells": {"S 3p": {"electrons_per_atom": 1.4, "centre_eV": -6.45, "lower_mark_eV": -10.8, "upper_mark_eV": -3.3}, "O 2p": {"electrons_per_atom": 4.8, "centre_eV": -2.98, "lower_mark_eV": -7.0, "upper_mark_eV": -0.6}}, "shares_within_0.3_eV_of_the_valence_band_top_percent": {"O 2p": 99, "Sr 4d": 1, "the rest": 1}, "shares_within_0.3_eV_of_the_conduction_band_bottom_percent": {"O 2p": 26, "S 3p": 19, "Sr 4d": 3, "the rest": 52}, "shares_of_the_highest_filled_state_percent": {"O 2p": 99, "the rest": 1}, "shares_of_the_lowest_empty_state_percent": {"O 2p": 18, "S 3p": 8, "the rest": 73}}, "structure": {"cell": {"a": 8.759, "b": 9.324, "c": 13.391, "beta": 128.82}, "sites": [["Sr", "4e", 0.2273, 0.2236, 0.0245], ["S", "4e", 0.0505, 0.0783, 0.2128], ["S", "4e", 0.2967, 0.62, 0.1339], ["S", "4e", 0.3438, 0.6638, 0.4954], ["O", "4e", 0.0094, 0.5709, 0.6776], ["O", "4e", 0.104, 0.6619, 0.0854], ["O", "4e", 0.1057, 0.1607, 0.149], ["O", "4e", 0.1555, 0.109, 0.3459], ["O", "4e", 0.1776, 0.646, 0.3478], ["O", "4e", 0.3179, 0.5637, 0.5647], ["O", "4e", 0.3251, 0.0302, 0.6272], ["O", "4e", 0.3101, 0.679, 0.0168], ["O", "4e", 0.4555, 0.6924, 0.2481], ["O", "4e", 0.4772, 0.1623, 0.9865]], "relaxed_in": "r²SCAN", "starting_structure": "a guess, made by putting other elements into another crystal's structure, and relaxing or resizing it with learned potentials"}, "ground_state": {"method": "r²SCAN", "program": "our DFT code", "energy_above_hull_meV_per_atom": 0, "magnetic_order": "none"}, "notes_on_the_results": {"notes": ["What a shell has below the lowest energy that is counted, as in the 2s bands of N, O and F, is left out, so its count can be short. That limit may run through a band here, so the marks and centres of S 3p may depend on it.", "The rest of the states lies in shells that aren't named, such as most elements' outer s, or in no orbital, as between the atoms. At the conduction-band bottom it is so large that the named shells are a poor description. Most metals' empty p shells aren't projected on, so their neighbours' counts and shares take in part of that weight."]}, "run_times": {"this_property": ["Our DFT code, r²SCAN single point with density of states, 2 runs (56 atoms, 3×3×3 k-mesh, 252-point k-mesh for the density of states): 2.4 to 3.5 min each on 16 vCPUs (AMD EPYC).", "Of these, the runs added for the analysis of the shells (methods run: r²SCAN) used 56 vCPU-minutes.", "Of these, the runs added for the analysis of the band edges (methods run: r²SCAN) used 38 vCPU-minutes.", "A calculation may also rest on runs that weren't added for it."]}}